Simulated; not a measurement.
{"material": "Pnnm FeSe₂(001) on R-3m RbNdS₂(10-14)", "family": "junctions of semiconductors and insulators", "design": {"substrate": "RbNdS2", "film": "FeSe2", "fit": 1}, "method": "One abrupt interface between two stoichiometric slabs in vacuum, at 0 K, with the film strained to the substrate. Indices are on the axes of each space group's standard setting. Each crystal was relaxed beforehand in r²SCAN+rVV10 in VASP. The learned potential PET-MAD ranked its faces and endings, and with D3 chose the arrangement, and but for magnetic metals and some other magnets set the film's thinning and inner displacements and each slab's far face, which DFT holds as they are. r²SCAN+rVV10 in our DFT code (PAW, 480 eV, dipole correction) relaxed up to 6 Å on each side of the interface, and the same atoms of each slab alone, for up to three pairs of endings. The values are those of the pair with the highest work of separation less the cost of its two cuts, which is the potential's less what the bare slabs gain in DFT. Band edges are those of the unstrained bulk crystals in HSE06, plus any spin–orbit shift, lined up by the atoms' potentials in each slab's middle, and followed to the interface along any field there. The spin–orbit shifts of RbNdS₂ and FeSe₂ are from r²SCAN in VASP.", "check_against_measurements": {"summary": "The valence offsets were compared with published measurements on 103 pairs, whatever face was measured, and the conduction offsets on 40, many of them derived from measured gaps. They were 0.91 and 0.93 eV off (root mean square). Half of the valence offsets were within 0.38 eV, but 19 missed by over 1 eV, and the worst by 3.9 eV. Sorted afterwards, those with a face that is said to be made neutral by a partly filled plane, or with a warning of a field, did no better than predicting no change, and those with a gap of over 6 eV were about 1.2 eV off. The work and the dipole are unchecked. About a fifth of the library was added after this comparison: most of its magnets, ordered alloys and semimetals, every crystal of over 24 atoms, and those with Pr, Nd or a noble gas.", "properties": {"valence offset": {"bar": "missed, with a mean error in a change of 0.92 eV, against a bar of 0.35 and 1.76 for predicting no change", "least_change_taken_as_resolved": "0.95 eV"}, "conduction offset": {"bar": "missed, with a mean error in a change of 0.70 eV, against a bar of 0.35 and 1.42 for predicting no change", "least_change_taken_as_resolved": "0.95 eV"}}}, "known_limit": "Our DFT code often warns that a k-mesh, which is shifted off Γ, lacks the crystal's symmetry. For 107 bulk crystals with that warning, the HSE06 gaps were within 0.1 eV of VASP's. Its effect on the slabs is untested.", "warnings": ["The 4f electrons of Nd are held in the core, as for a trivalent atom, by pslibrary's PAW files with an added f projector that was set by agreement with VASP.", "In real RbNdS₂, 4f levels can lie inside this gap, which may then be narrower, and neither code has them.", "Nothing tests how far the two crystals would react in time, or whether this interface could be grown. Other faces, endings or oxygen contents can give very different values."], "caution": "Some of these results are doubtful; see the notes after them.", "substrate": {"formula": "RbNdS2", "space_group": "R-3m", "lattice_lengths_A": [4.196, 4.196, 22.913], "face": "(10-14)", "cells_in_the_ending": 1, "outer_planes_before_relaxing": "RbNdS, S at 0.4 Å", "on_the_relaxed_bare_face": "each element's outermost atom lies at a depth of 0.0 Å for Rb, 0.0 Å for S and 0.4 Å for Nd", "hse06_gap_eV": 3.08, "r2scan_rvv10_gap_without_spin_orbit_coupling_eV": 2.53, "spin_orbit_coupling_included": true, "bare_ionisation_energy_eV": 5.21, "bare_electron_affinity_eV": 2.14}, "film": {"formula": "FeSe2", "space_group": "Pnnm", "lattice_lengths_A": [4.77, 5.745, 3.572], "face": "(001)", "cells_in_the_ending": 1, "outer_planes_before_relaxing": "FeSe₂, FeSe₂ at 1.8 Å", "on_the_relaxed_bare_face": "each element's outermost atom lies at a depth of 0.0 Å for Se and 0.4 Å for Fe", "note": "The lattice lengths are the unstrained crystal's, and the bare levels the strained film's.", "hse06_gap_eV": 1.55, "r2scan_rvv10_gap_without_spin_orbit_coupling_eV": 0.79, "spin_orbit_coupling_included": true, "bare_ionisation_energy_eV": 5.94, "bare_electron_affinity_eV": 4.38}, "fit": "4 cells of FeSe₂(001) on 3 of RbNdS₂(10-14), with [100] along [3-2-1-1], in 113.8 Å² and 228 atoms; the film is strained by +4.9% and −0.9% in the plane and −1.3% along its normal", "values": {"valence_offset_eV": 0.39, "conduction_offset_eV": -1.13, "work_of_separation_J_per_m2": 0.52, "shortest_distance_across_A": 2.34, "interface_dipole_eV": 1.12, "alignment": "straddling (type I), with the lower conduction edge in FeSe₂ and the higher valence edge in FeSe₂"}, "standard_errors": {}, "definitions": {"valence_offset_eV": "The film's valence edge less the substrate's.", "conduction_offset_eV": "The film's conduction edge less the substrate's.", "work_of_separation_J_per_m2": "The energy to part the interface into two relaxed slabs, with the film still strained.", "shortest_distance_across_A": "The shortest distance between an atom of the substrate and one of the film.", "interface_dipole_eV": "How far joining raises the film's levels against the substrate's, from where a common vacuum level puts them."}, "search": ["the learned potential PET-MAD, with D3's dispersion, relaxed 32 placings, and has a work of separation of 0.59 J/m² for this one", "RbNdS₂ ends, before relaxing and in one cell of its face, in RbNdS, S at 0.4 Å", "FeSe₂ ends, before relaxing and in one cell of its face, in FeSe₂, FeSe₂ at 1.8 Å", "the potential has no spin, and was given La in place of Nd"], "other_endings": [], "bonding": "shortest distance across 2.34 Å (Fe–S, the film's atom first); contacts within 1.17 times their covalent radii and 0.7 Å of both atoms' shortest: Fe–S 0.9 per nm² at 2.34 Å, Se–Nd 2.6 per nm² at 3.12–3.73 Å, Se–Rb 5.3 per nm² at 3.36–3.93 Å, Fe–Rb 2.6 per nm² at 3.84–4.06 Å", "structure": {"cell_A": [[4.196, 9.045, 0.0], [-8.392, 9.045, 0.0], [0.0, 0.0, 53.76]], "symbols": "S Rb Nd S S Rb Nd S S Rb Nd S S Rb Nd S S Rb Nd S S Rb Nd S S Rb Nd S S Rb Nd S S Rb Nd S S Rb Nd S S Rb Nd S S Rb Nd S S Rb Nd S S Rb Nd S S Rb Nd S S Rb Nd S S Rb Nd S S Rb Nd S Fe Se Se Fe Se Se Fe Se Se Fe Se Se Fe Se Se Fe Se Se Fe Se Se Fe Se Se Fe Se Se Fe Se Se Fe Se Se Fe Se Se Fe Se Se Fe Se Se Fe Se Se Fe Se Se Fe Se Se Fe Se Se Fe Se Se Fe Se Se Fe Se Se Fe Se Se Fe Se Se Fe Se Se Fe Se Se Fe Se Se Fe Se Se Fe Se Se Fe Se Se Fe Se Se Fe Se Se Fe Se Se Fe Se Se Fe Se Se Fe Se Se Fe Se Se Fe Se Se Fe Se Se Fe Se Se Fe Se Se Fe Se Se Fe Se Se Fe Se Se Fe Se Se Fe Se Se Fe Se Se Fe Se Se Fe Se Se Fe Se Se Fe Se Se Fe Se Se Fe Se Se", "substrate_atoms": 72, "positions_from_the_learned_potential_A": [[-4.19, 10.76, 6.94], [-6.29, 8.16, 6.95], [-2.1, 12.59, 7.25], [-4.19, 5.56, 7.3], [-2.1, 12.76, 10.05], [0.0, 10.2, 10.2], [-4.2, 5.73, 10.18], [-6.29, 7.67, 10.37], [-4.2, 14.84, 13.12], [-2.1, 12.25, 13.32], [-6.29, 7.73, 13.32], [-0.0, 9.66, 13.53], [-6.29, 7.74, 16.19], [-4.2, 5.15, 16.39], [0.0, 9.67, 16.39], [-2.1, 11.61, 16.6], [-4.18, 9.69, 19.3], [-6.33, 7.16, 19.48], [-2.1, 11.71, 19.54], [-4.17, 4.66, 19.71], [-2.07, 11.79, 22.32], [-4.19, 9.21, 22.68], [-4.27, 4.77, 22.63], [-2.18, 15.64, 22.62], [0.0, 1.72, 6.94], [2.1, 8.16, 6.95], [-6.29, 12.59, 7.25], [-4.19, 14.61, 7.3], [-6.29, 12.76, 10.05], [-4.19, 10.2, 10.2], [-4.2, 14.78, 10.18], [2.1, 7.67, 10.37], [0.0, 5.79, 13.12], [-6.29, 12.25, 13.32], [2.1, 7.73, 13.32], [-4.2, 9.66, 13.53], [2.1, 7.74, 16.19], [-4.2, 14.2, 16.39], [-4.2, 9.67, 16.39], [-6.29, 11.61, 16.6], [-0.02, 0.67, 19.3], [2.1, 7.13, 19.42], [-6.29, 11.66, 19.55], [-4.21, 13.63, 19.69], [-6.25, 11.72, 22.39], [-0.08, 0.11, 22.72], [-4.22, 13.77, 22.63], [2.03, 6.55, 22.49], [0.0, 10.76, 6.94], [-2.09, 8.16, 6.95], [-2.1, 3.55, 7.25], [0.0, 5.56, 7.3], [-2.1, 3.72, 10.05], [0.0, 1.15, 10.2], [-0.0, 5.73, 10.18], [-2.1, 7.67, 10.37], [-4.2, 5.79, 13.12], [-2.1, 3.21, 13.32], [-2.1, 7.73, 13.32], [-0.0, 0.62, 13.53], [-2.1, 7.74, 16.19], [0.0, 5.15, 16.39], [0.0, 0.63, 16.39], [-2.1, 2.57, 16.6], [-0.0, 9.71, 19.3], [-2.04, 7.19, 19.67], [-2.11, 2.64, 19.56], [-0.02, 4.58, 19.72], [-2.17, 2.78, 22.41], [0.05, 9.26, 22.74], [0.04, 4.61, 22.66], [-2.07, 6.5, 23.4], [-6.54, 9.26, 46.46], [-0.67, 13.23, 46.82], [-5.06, 7.56, 46.82], [-4.96, 5.87, 45.08], [-2.63, 5.97, 45.01], [-3.1, 14.81, 45.01], [-6.54, 9.26, 43.3], [-0.69, 13.33, 43.3], [-5.04, 7.46, 43.3], [-4.96, 5.87, 41.54], [-2.58, 5.99, 41.54], [-3.15, 14.79, 41.54], [-6.54, 9.26, 39.78], [-0.69, 13.33, 39.78], [-5.03, 7.46, 39.78], [-4.96, 5.87, 38.02], [-2.58, 5.99, 38.02], [-3.15, 14.79, 38.02], [-6.54, 9.26, 36.25], [-0.69, 13.33, 36.25], [-5.03, 7.46, 36.25], [-4.96, 5.87, 34.49], [-2.58, 5.99, 34.49], [-3.15, 14.79, 34.49], [-6.54, 9.26, 32.73], [-0.69, 13.33, 32.73], [-5.03, 7.46, 32.73], [-4.96, 5.87, 30.97], [-2.58, 5.99, 30.96], [-3.15, 14.79, 30.96], [-6.53, 9.26, 29.22], [-0.67, 13.34, 29.2], [-5.01, 7.47, 29.22], [-4.91, 5.9, 27.43], [-2.57, 6.0, 27.43], [-3.0, 14.9, 27.56], [-6.54, 9.28, 26.05], [-0.66, 13.24, 25.7], [-5.02, 7.61, 25.7], [-4.44, 13.78, 46.46], [-2.76, 8.7, 46.82], [-2.97, 12.08, 46.82], [-2.87, 10.39, 45.08], [-0.53, 10.49, 45.01], [-5.2, 10.29, 45.01], [-4.44, 13.79, 43.3], [-2.79, 8.81, 43.3], [-2.94, 11.98, 43.3], [-2.86, 10.39, 41.54], [-0.48, 10.51, 41.54], [-5.25, 10.27, 41.54], [-4.44, 13.79, 39.78], [-2.79, 8.8, 39.78], [-2.93, 11.99, 39.78], [-2.86, 10.39, 38.02], [-0.48, 10.51, 38.02], [-5.25, 10.27, 38.02], [-4.44, 13.79, 36.25], [-2.79, 8.8, 36.25], [-2.93, 11.99, 36.25], [-2.86, 10.39, 34.49], [-0.48, 10.51, 34.49], [-5.25, 10.27, 34.49], [-4.44, 13.79, 32.73], [-2.79, 8.8, 32.73], [-2.93, 11.99, 32.73], [-2.86, 10.39, 30.97], [-0.48, 10.51, 30.96], [-5.25, 10.27, 30.96], [-4.43, 13.79, 29.13], [-2.77, 8.81, 29.21], [-2.92, 11.98, 29.2], [-2.87, 10.4, 27.44], [-0.51, 10.49, 27.47], [-5.2, 10.26, 27.53], [-4.44, 13.78, 26.4], [-2.79, 8.78, 25.72], [-3.06, 12.16, 25.74], [0.8, 11.52, 46.46], [2.48, 6.44, 46.82], [2.28, 9.82, 46.82], [2.38, 8.13, 45.08], [-3.68, 17.28, 45.01], [0.05, 8.03, 45.01], [0.81, 11.52, 43.3], [2.45, 6.55, 43.3], [2.31, 9.72, 43.3], [2.38, 8.13, 41.54], [-3.62, 17.3, 41.54], [-0.01, 8.01, 41.54], [0.81, 11.52, 39.78], [2.45, 6.54, 39.78], [2.31, 9.72, 39.78], [2.38, 8.13, 38.02], [-3.62, 17.3, 38.02], [-0.01, 8.01, 38.02], [0.81, 11.52, 36.25], [2.45, 6.54, 36.25], [2.31, 9.72, 36.25], [2.38, 8.13, 34.49], [-3.62, 17.3, 34.49], [-0.01, 8.01, 34.49], [0.81, 11.52, 32.73], [2.45, 6.54, 32.73], [2.31, 9.72, 32.73], [2.38, 8.13, 30.97], [-3.62, 17.3, 30.96], [-0.01, 8.01, 30.96], [0.81, 11.52, 29.2], [2.44, 6.55, 29.2], [2.29, 9.71, 29.21], [2.38, 8.12, 27.43], [-3.67, 17.31, 27.52], [0.01, 7.99, 27.42], [0.8, 11.51, 25.96], [2.57, 6.36, 25.79], [2.26, 9.77, 25.68], [-1.29, 7.0, 46.46], [0.38, 1.92, 46.82], [0.18, 5.3, 46.82], [0.28, 3.61, 45.08], [-5.78, 12.75, 45.01], [-2.05, 3.5, 45.01], [-1.29, 7.0, 43.3], [0.36, 2.03, 43.3], [0.21, 5.2, 43.3], [0.28, 3.61, 41.54], [-5.72, 12.77, 41.54], [-2.1, 3.49, 41.54], [-1.29, 7.0, 39.78], [0.35, 2.02, 39.78], [0.21, 5.2, 39.78], [0.28, 3.61, 38.02], [-5.72, 12.77, 38.02], [-2.1, 3.49, 38.02], [-1.29, 7.0, 36.25], [0.35, 2.02, 36.25], [0.21, 5.2, 36.25], [0.28, 3.61, 34.49], [-5.72, 12.77, 34.49], [-2.1, 3.49, 34.49], [-1.29, 7.0, 32.73], [0.35, 2.02, 32.73], [0.21, 5.2, 32.73], [0.28, 3.61, 30.97], [-5.72, 12.77, 30.96], [-2.1, 3.49, 30.96], [-1.29, 7.0, 29.19], [0.33, 2.0, 29.23], [0.19, 5.19, 29.21], [0.24, 3.58, 27.45], [-5.86, 12.67, 27.57], [-2.09, 3.49, 27.47], [-1.34, 6.96, 25.8], [0.35, 1.91, 25.67], [0.24, 5.24, 25.72]], "relaxed_positions_A": [[-4.19, 10.76, 6.94], [-6.29, 8.16, 6.95], [-2.1, 12.59, 7.25], [-4.19, 5.56, 7.3], [-2.1, 12.76, 10.05], [0.0, 10.2, 10.2], [-4.2, 5.73, 10.18], [-6.29, 7.67, 10.37], [-4.2, 14.84, 13.12], [-2.1, 12.25, 13.32], [-6.29, 7.73, 13.32], [0.0, 9.66, 13.53], [-6.29, 7.74, 16.19], [-4.2, 5.15, 16.39], [0.0, 9.67, 16.39], [-2.1, 11.61, 16.6], [-4.19, 9.69, 19.26], [-6.33, 7.12, 19.43], [-2.09, 11.63, 19.46], [-4.18, 4.57, 19.68], [-2.08, 11.69, 22.26], [-4.22, 9.11, 22.54], [-4.29, 4.6, 22.5], [-2.18, 15.5, 22.59], [0.0, 1.72, 6.94], [2.1, 8.16, 6.95], [-6.29, 12.59, 7.25], [-4.19, 14.61, 7.3], [-6.29, 12.76, 10.05], [-4.19, 10.2, 10.2], [-4.2, 14.78, 10.18], [2.1, 7.67, 10.37], [0.0, 5.79, 13.12], [-6.29, 12.25, 13.32], [2.1, 7.73, 13.32], [-4.2, 9.66, 13.53], [2.1, 7.74, 16.19], [-4.2, 14.2, 16.39], [-4.2, 9.67, 16.39], [-6.29, 11.61, 16.6], [-0.02, 0.65, 19.26], [2.08, 7.1, 19.39], [-6.31, 11.61, 19.47], [-4.21, 13.55, 19.63], [-6.26, 11.64, 22.32], [-0.09, -0.0, 22.6], [-4.23, 13.65, 22.41], [2.01, 6.43, 22.48], [0.0, 10.76, 6.94], [-2.09, 8.16, 6.95], [-2.1, 3.55, 7.25], [0.0, 5.56, 7.3], [-2.1, 3.72, 10.05], [0.0, 1.15, 10.2], [-0.0, 5.73, 10.18], [-2.1, 7.67, 10.37], [-4.2, 5.79, 13.12], [-2.1, 3.21, 13.32], [-2.1, 7.73, 13.32], [0.0, 0.62, 13.53], [-2.1, 7.74, 16.19], [0.0, 5.15, 16.39], [0.0, 0.63, 16.39], [-2.1, 2.57, 16.6], [-0.01, 9.68, 19.28], [-2.07, 7.14, 19.52], [-2.12, 2.57, 19.51], [-0.04, 4.51, 19.71], [-2.18, 2.66, 22.35], [-0.01, 9.11, 22.76], [0.04, 4.46, 22.55], [-2.08, 6.29, 23.52], [-6.51, 9.25, 46.33], [-0.63, 13.22, 46.7], [-5.03, 7.55, 46.7], [-4.93, 5.86, 44.95], [-2.6, 5.96, 44.88], [-3.07, 14.8, 44.88], [-6.5, 9.25, 43.17], [-0.66, 13.32, 43.17], [-5.01, 7.45, 43.18], [-4.93, 5.86, 41.42], [-2.54, 5.98, 41.42], [-3.12, 14.78, 41.42], [-6.5, 9.25, 39.65], [-0.66, 13.32, 39.65], [-5.0, 7.45, 39.65], [-4.93, 5.86, 37.89], [-2.54, 5.98, 37.89], [-3.12, 14.78, 37.89], [-6.5, 9.25, 36.13], [-0.66, 13.32, 36.13], [-5.0, 7.45, 36.13], [-4.93, 5.86, 34.36], [-2.54, 5.98, 34.36], [-3.12, 14.78, 34.36], [-6.5, 9.25, 32.6], [-0.66, 13.32, 32.6], [-5.0, 7.45, 32.6], [-4.93, 5.86, 30.84], [-2.54, 5.98, 30.84], [-3.12, 14.78, 30.84], [-6.5, 9.25, 29.13], [-0.63, 13.33, 29.07], [-4.97, 7.46, 29.09], [-4.87, 5.92, 27.31], [-2.53, 6.02, 27.3], [-2.96, 14.92, 27.41], [-6.51, 9.27, 25.89], [-0.62, 13.26, 25.55], [-4.98, 7.58, 25.54], [-4.41, 13.77, 46.33], [-2.73, 8.69, 46.7], [-2.93, 12.07, 46.7], [-2.83, 10.38, 44.95], [-0.5, 10.48, 44.88], [-5.17, 10.28, 44.88], [-4.41, 13.78, 43.17], [-2.76, 8.8, 43.17], [-2.91, 11.97, 43.18], [-2.83, 10.38, 41.42], [-0.45, 10.5, 41.42], [-5.22, 10.26, 41.42], [-4.41, 13.78, 39.65], [-2.76, 8.79, 39.65], [-2.9, 11.98, 39.65], [-2.83, 10.38, 37.89], [-0.45, 10.5, 37.89], [-5.22, 10.26, 37.89], [-4.41, 13.78, 36.13], [-2.76, 8.79, 36.13], [-2.9, 11.98, 36.13], [-2.83, 10.38, 34.36], [-0.45, 10.5, 34.36], [-5.22, 10.26, 34.36], [-4.41, 13.78, 32.6], [-2.76, 8.79, 32.6], [-2.9, 11.98, 32.6], [-2.83, 10.38, 30.84], [-0.45, 10.5, 30.84], [-5.22, 10.26, 30.84], [-4.4, 13.78, 29.01], [-2.74, 8.8, 29.08], [-2.9, 11.97, 29.07], [-2.84, 10.39, 27.31], [-0.48, 10.5, 27.35], [-5.19, 10.22, 27.42], [-4.4, 13.76, 26.32], [-2.76, 8.78, 25.55], [-3.03, 12.16, 25.61], [0.84, 11.51, 46.33], [2.51, 6.43, 46.7], [2.31, 9.81, 46.7], [2.41, 8.12, 44.95], [-3.65, 17.27, 44.88], [0.08, 8.02, 44.88], [0.84, 11.51, 43.17], [2.49, 6.54, 43.17], [2.34, 9.71, 43.18], [2.41, 8.12, 41.42], [-3.59, 17.28, 41.42], [0.03, 8.0, 41.42], [0.84, 11.51, 39.65], [2.48, 6.53, 39.65], [2.34, 9.71, 39.65], [2.41, 8.12, 37.89], [-3.59, 17.28, 37.89], [0.03, 8.0, 37.89], [0.84, 11.51, 36.13], [2.48, 6.53, 36.13], [2.34, 9.71, 36.13], [2.41, 8.12, 34.36], [-3.59, 17.28, 34.36], [0.03, 8.0, 34.36], [0.84, 11.51, 32.6], [2.48, 6.53, 32.6], [2.34, 9.71, 32.6], [2.41, 8.12, 30.84], [-3.59, 17.28, 30.84], [0.03, 8.0, 30.84], [0.84, 11.51, 29.09], [2.48, 6.54, 29.07], [2.32, 9.7, 29.08], [2.41, 8.11, 27.29], [-3.62, 17.33, 27.41], [0.04, 7.98, 27.28], [0.84, 11.51, 25.83], [2.6, 6.32, 25.71], [2.3, 9.75, 25.54], [-1.26, 6.99, 46.33], [0.42, 1.91, 46.7], [0.21, 5.29, 46.7], [0.31, 3.6, 44.95], [-5.74, 12.74, 44.88], [-2.02, 3.49, 44.88], [-1.26, 6.99, 43.17], [0.39, 2.02, 43.17], [0.24, 5.19, 43.18], [0.32, 3.6, 41.42], [-5.69, 12.76, 41.42], [-2.07, 3.48, 41.42], [-1.26, 6.99, 39.65], [0.39, 2.01, 39.65], [0.25, 5.19, 39.65], [0.32, 3.6, 37.89], [-5.69, 12.76, 37.89], [-2.07, 3.48, 37.89], [-1.26, 6.99, 36.13], [0.39, 2.01, 36.13], [0.25, 5.19, 36.13], [0.32, 3.6, 34.36], [-5.69, 12.76, 34.36], [-2.07, 3.48, 34.36], [-1.26, 6.99, 32.6], [0.39, 2.01, 32.6], [0.25, 5.19, 32.6], [0.32, 3.6, 30.84], [-5.69, 12.76, 30.84], [-2.07, 3.48, 30.84], [-1.26, 6.99, 29.07], [0.35, 1.99, 29.1], [0.22, 5.18, 29.07], [0.26, 3.56, 27.33], [-5.84, 12.62, 27.42], [-2.07, 3.48, 27.36], [-1.31, 6.93, 25.64], [0.35, 1.92, 25.52], [0.28, 5.2, 25.56]], "largest_force_eV_per_A": 0.056}, "notes_on_the_results": {"warnings": ["Alone, the slab of FeSe₂ has states deep in its gap, as a face that isn't fully reconstructed does. Its bare levels, the dipole and the work may therefore be far from a real surface's, and so may the line-up where the crystals hardly bond.", "The joined cell has next to no gap in r²SCAN, so the offsets depend on how the states there are filled.", "The comparison with measurements had no search of the whole zone, and took every spin–orbit shift from r²SCAN, so it doesn't test how the edges of FeSe₂ are found here."]}, "run_times": ["structure search with the learned potential PET-MAD and D3 (228 atoms): 417 s on 16 vCPUs (AMD EPYC).", "r²SCAN+rVV10 potentials and edges of a bulk crystal in our DFT code, 2 runs (4 to 6 atoms): 6 s each on 16 vCPUs (AMD EPYC).", "HSE06 band edges of a bulk crystal in our DFT code (4 atoms): 14 s on 16 vCPUs (AMD EPYC).", "HSE06 band edges of a bulk crystal in our DFT code (6 atoms): 12 s on 16 vCPUs (AMD EPYC).", "r²SCAN+rVV10 relaxation of a slab in our DFT code, 3 runs (72 to 228 atoms): 72 to 2,306 s each on 16 vCPUs (AMD EPYC, Intel Xeon).", "r²SCAN+rVV10 single point of a slab in our DFT code, 3 runs (72 to 228 atoms): 56 to 452 s each on 16 vCPUs (Intel Xeon).", "HSE06 band edges of RbNdS₂, at listed points and over the zone, in our DFT code (4 atoms): 9 s on 16 vCPUs (AMD EPYC).", "HSE06 band edges of FeSe₂, at listed points and over the zone, in our DFT code (6 atoms): 11 s on 16 vCPUs (AMD EPYC)."]}